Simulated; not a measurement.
{"series": "On LiF(100), one Li atom takes one CH₃CN after another", "what_changes": "their number", "about": "These values are gathered from the members' own records, and the series may have further members that aren't given here. A pair of members is compared in the methods that have both. The methods disagree on it if two put it in opposite orders, each by more than any stated margin, and it's otherwise too close to tell if one is within that margin. Signs are counted likewise. A percentage is null where the mean size is within the margin. Agreement between methods doesn't show that they're right.", "quantities": [{"quantity": "the energy of the whole removal from this site, in eV", "methods_and_checks": ["A model of a step in thermal atomic layer etching. Materials and reagents are varied systematically, so this pair needn't be a known or workable etch. Each value is the energy of its equation's right side less the left, so a large positive one is a very unfavourable step. What isn't in square brackets is a gas. Each gas is the one written molecule, though some would condense or form dimers, as those of Al and Ga do strongly. Plane-wave PAW DFT, with no zero-point terms. Learned potentials proposed the structures, r²SCAN+rVV10 converged them, and any other method is a single point on those. RPBE has no dispersion term, so can put a state that dispersion binds, as it does a large adsorbed molecule, far too high. This sort of step hasn't been checked against measurements on surfaces. With two or more ligands on the atom, one search alone can miss a far lower form. "], "members": [{"member": "1", "note": "[surface] + CH₃CN → [vacancy] + LiF(CH₃CN).", "r²SCAN+rVV10": 3.35, "HSE06-D3(BJ)": 3.36, "rev-vdW-DF2": 2.96, "RPBE": 2.44, "ωB97M-V": 3.24}, {"member": "2", "note": "[surface] + 2 CH₃CN → [vacancy] + LiF(CH₃CN)₂.", "r²SCAN+rVV10": 2.66, "HSE06-D3(BJ)": 2.72, "rev-vdW-DF2": 2.37, "RPBE": 2.01, "ωB97M-V": 2.61}], "agreement": {"margin": 0.03, "all methods but RPBE": {"on_each_member's_sign": {"agree": 2, "disagree": 0}, "on_each_pair's_order": {"agree": 1, "disagree": 0}}, "all methods": {"on_each_member's_sign": {"agree": 2, "disagree": 0}, "on_each_pair's_order": {"agree": 1, "disagree": 0}}, "HSE06-D3(BJ) against r²SCAN+rVV10": {"on_each_member's_sign": {"agree": 2, "disagree": 0}, "on_each_pair's_order": {"agree": 1, "disagree": 0}, "mean_difference": 0.035, "mean_absolute_difference_as_percent_of_the_mean_size": 1.2, "mean_absolute_difference_in_changes_between_members_as_percent_of_their_mean_size": 7.2}, "rev-vdW-DF2 against r²SCAN+rVV10": {"on_each_member's_sign": {"agree": 2, "disagree": 0}, "on_each_pair's_order": {"agree": 1, "disagree": 0}, "mean_difference": -0.34, "mean_absolute_difference_as_percent_of_the_mean_size": 11.3, "mean_absolute_difference_in_changes_between_members_as_percent_of_their_mean_size": 14.5}, "ωB97M-V against r²SCAN+rVV10": {"on_each_member's_sign": {"agree": 2, "disagree": 0}, "on_each_pair's_order": {"agree": 1, "disagree": 0}, "mean_difference": -0.08, "mean_absolute_difference_as_percent_of_the_mean_size": 2.7, "mean_absolute_difference_in_changes_between_members_as_percent_of_their_mean_size": 8.7}, "RPBE against r²SCAN+rVV10": {"on_each_member's_sign": {"agree": 2, "disagree": 0}, "on_each_pair's_order": {"agree": 1, "disagree": 0}, "mean_difference": -0.78, "mean_absolute_difference_as_percent_of_the_mean_size": 26.0, "mean_absolute_difference_in_changes_between_members_as_percent_of_their_mean_size": 37.7}}}, {"quantity": "the energy of the whole removal from the bulk crystal, in eV", "methods_and_checks": ["A model of a step in thermal atomic layer etching. Materials and reagents are varied systematically, so this pair needn't be a known or workable etch. Each value is the energy of its equation's right side less the left, so a large positive one is a very unfavourable step. What isn't in square brackets is a gas. Each gas is the one written molecule, though some would condense or form dimers, as those of Al and Ga do strongly. Plane-wave PAW DFT, with no zero-point terms. Learned potentials proposed the structures, r²SCAN+rVV10 converged them, and any other method is a single point on those. RPBE has no dispersion term, so can put a state that dispersion binds, as it does a large adsorbed molecule, far too high. This sort of step hasn't been checked against measurements on surfaces. With two or more ligands on the atom, one search alone can miss a far lower form. "], "members": [{"member": "1", "note": "[Li's share of the crystal] + CH₃CN → LiF(CH₃CN).", "r²SCAN+rVV10": 2.19, "HSE06-D3(BJ)": 2.25, "rev-vdW-DF2": 1.9, "RPBE": 1.53, "ωB97M-V": 2.1}, {"member": "2", "note": "[Li's share of the crystal] + 2 CH₃CN → LiF(CH₃CN)₂.", "r²SCAN+rVV10": 1.5, "HSE06-D3(BJ)": 1.62, "rev-vdW-DF2": 1.31, "RPBE": 1.1, "ωB97M-V": 1.47}], "agreement": {"margin": 0.03, "all methods but RPBE": {"on_each_member's_sign": {"agree": 2, "disagree": 0}, "on_each_pair's_order": {"agree": 1, "disagree": 0}}, "all methods": {"on_each_member's_sign": {"agree": 2, "disagree": 0}, "on_each_pair's_order": {"agree": 1, "disagree": 0}}, "HSE06-D3(BJ) against r²SCAN+rVV10": {"on_each_member's_sign": {"agree": 2, "disagree": 0}, "on_each_pair's_order": {"agree": 1, "disagree": 0}, "mean_difference": 0.09, "mean_absolute_difference_as_percent_of_the_mean_size": 4.9, "mean_absolute_difference_in_changes_between_members_as_percent_of_their_mean_size": 8.7}, "rev-vdW-DF2 against r²SCAN+rVV10": {"on_each_member's_sign": {"agree": 2, "disagree": 0}, "on_each_pair's_order": {"agree": 1, "disagree": 0}, "mean_difference": -0.24, "mean_absolute_difference_as_percent_of_the_mean_size": 13.0, "mean_absolute_difference_in_changes_between_members_as_percent_of_their_mean_size": 14.5}, "ωB97M-V against r²SCAN+rVV10": {"on_each_member's_sign": {"agree": 2, "disagree": 0}, "on_each_pair's_order": {"agree": 1, "disagree": 0}, "mean_difference": -0.06, "mean_absolute_difference_as_percent_of_the_mean_size": 3.3, "mean_absolute_difference_in_changes_between_members_as_percent_of_their_mean_size": 8.7}, "RPBE against r²SCAN+rVV10": {"on_each_member's_sign": {"agree": 2, "disagree": 0}, "on_each_pair's_order": {"agree": 1, "disagree": 0}, "mean_difference": -0.53, "mean_absolute_difference_as_percent_of_the_mean_size": 28.7, "mean_absolute_difference_in_changes_between_members_as_percent_of_their_mean_size": 37.7}}}]}